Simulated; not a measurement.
{"series": "Wet etching of Si(SiH₃)₃–F, with 1 further water molecule", "what_changes": "the etchant", "about": "These values are gathered from the members' own records, and the series may have further members that aren't given here. A pair of members is compared in the methods that have both. The methods disagree on it if two put it in opposite orders, each by more than any stated margin, and it's otherwise too close to tell if one is within that margin. Signs are counted likewise. A percentage is null where the mean size is within the margin. Agreement between methods doesn't show that they're right.", "quantities": [{"quantity": "the free-energy barrier at 25 °C, in kJ/mol, as the largest rise from the separate reactants, their complex or an intermediate", "methods_and_checks": ["Each cluster is a free molecule, whose name gives the bond that breaks after a dash, or as atoms 1 and 2 of its SMILES, and one step's rate isn't a film's etch rate. The functionals' values are def2-TZVPD single points by PySCF 2.15.1, in SMD water unless another continuum is named, on B3LYP-D4's structures, which a learned potential proposed, and with B3LYP-D4's vibrations. Any CCSD(T) is Psi4 1.11's DLPNO, with MP2's correction to the basis limit and ωB97M-V's solvation. The separate reactants are the cluster alone, and the etchant with its waters, each at 1 mol/L but for water, which is pure. Every method's barrier is along the path whose top is the lowest found by ωB97M-V, though it may start from a minimum beside that path, and every method's highest free energy is on that same path, which needn't be the lowest by the other methods. These calculations missed their check against measurements. ωB97M-V's barriers are 13 kJ/mol (17%) off on average for molecules in water, and order 49 of 53 clearly different pairs rightly, but its differences are about as far off as the measured ones are large. Against films' etch rates it's 27 kJ/mol (30%) off for Si, Ge and their compounds, and 44 (54%) too low for metals' oxides. It orders only 24 of 35 clear pairs of films rightly, and wrongly makes nitride faster than silica in dilute HF, and Ge slower than Si in H₂O₂.", {"for": ["OH⁻", "H₃O⁺ (hydrolysis)"], "about": "The continuum alone hydrates a small ion too weakly, so with few waters the separate reactants lie too high, by tens of kJ/mol where there are none, and the levels above them are too low. The barrier can still be much higher, with so little water to carry a proton or hydrate the group that leaves."}, {"for": ["OH⁻", "H₃O⁺ (hydrolysis)"], "about": "Water's own path also runs in such a bath, so a barrier above water's doesn't mean that this etchant slows the step."}], "members": [{"member": "water", "note": "Direct.", "ωB97M-V": 98.9, "PBE0-D3(BJ)": 97.3, "r²SCAN-D4": 88.9, "LC-ωPBE-D3(BJ)": 101.9, "CCSD(T)": 113.9, "ωB97M-V in C-PCM": 104.0}, {"member": "OH⁻", "note": "Associative. Its record lists a doubt.", "ωB97M-V": 28.3, "PBE0-D3(BJ)": 33.1, "r²SCAN-D4": 28.0, "LC-ωPBE-D3(BJ)": 31.8, "CCSD(T)": 33.0, "ωB97M-V in C-PCM": 31.8}, {"member": "H₃O⁺ (hydrolysis)", "note": "Direct. Its record lists a doubt.", "ωB97M-V": 102.8, "PBE0-D3(BJ)": 106.7, "r²SCAN-D4": 114.4, "LC-ωPBE-D3(BJ)": 103.6, "CCSD(T)": 104.9, "ωB97M-V in C-PCM": 101.6}], "agreement": {"margin": 4.0, "all methods": {"on_each_member's_sign": {"agree": 3, "disagree": 0}, "on_each_pair's_order": {"agree": 2, "disagree": 1}}, "PBE0-D3(BJ) against ωB97M-V": {"on_each_member's_sign": {"agree": 3, "disagree": 0}, "on_each_pair's_order": {"agree": 2, "disagree": 0, "too_close_to_tell": 1}, "mean_difference": 2.37, "mean_absolute_difference_as_percent_of_the_mean_size": 4.5, "mean_absolute_difference_in_changes_between_members_as_percent_of_their_mean_size": 8.6}, "r²SCAN-D4 against ωB97M-V": {"on_each_member's_sign": {"agree": 3, "disagree": 0}, "on_each_pair's_order": {"agree": 2, "disagree": 0, "too_close_to_tell": 1}, "mean_difference": 0.433, "mean_absolute_difference_as_percent_of_the_mean_size": 9.5, "mean_absolute_difference_in_changes_between_members_as_percent_of_their_mean_size": 29.0}, "LC-ωPBE-D3(BJ) against ωB97M-V": {"on_each_member's_sign": {"agree": 3, "disagree": 0}, "on_each_pair's_order": {"agree": 2, "disagree": 0, "too_close_to_tell": 1}, "mean_difference": 2.43, "mean_absolute_difference_as_percent_of_the_mean_size": 3.2, "mean_absolute_difference_in_changes_between_members_as_percent_of_their_mean_size": 3.6}, "CCSD(T) against ωB97M-V": {"on_each_member's_sign": {"agree": 3, "disagree": 0}, "on_each_pair's_order": {"agree": 2, "disagree": 0, "too_close_to_tell": 1}, "mean_difference": 7.27, "mean_absolute_difference_as_percent_of_the_mean_size": 9.5, "mean_absolute_difference_in_changes_between_members_as_percent_of_their_mean_size": 17.3}, "ωB97M-V in C-PCM against ωB97M-V": {"on_each_member's_sign": {"agree": 3, "disagree": 0}, "on_each_pair's_order": {"agree": 2, "disagree": 0, "too_close_to_tell": 1}, "mean_difference": 2.47, "mean_absolute_difference_as_percent_of_the_mean_size": 4.3, "mean_absolute_difference_in_changes_between_members_as_percent_of_their_mean_size": 8.5}}}, {"quantity": "the path's highest free energy above the separate reactants at 25 °C, in kJ/mol", "methods_and_checks": ["Each cluster is a free molecule, whose name gives the bond that breaks after a dash, or as atoms 1 and 2 of its SMILES, and one step's rate isn't a film's etch rate. The functionals' values are def2-TZVPD single points by PySCF 2.15.1, in SMD water unless another continuum is named, on B3LYP-D4's structures, which a learned potential proposed, and with B3LYP-D4's vibrations. Any CCSD(T) is Psi4 1.11's DLPNO, with MP2's correction to the basis limit and ωB97M-V's solvation. The separate reactants are the cluster alone, and the etchant with its waters, each at 1 mol/L but for water, which is pure. Every method's barrier is along the path whose top is the lowest found by ωB97M-V, though it may start from a minimum beside that path, and every method's highest free energy is on that same path, which needn't be the lowest by the other methods. These calculations missed their check against measurements. ωB97M-V's barriers are 13 kJ/mol (17%) off on average for molecules in water, and order 49 of 53 clearly different pairs rightly, but its differences are about as far off as the measured ones are large. Against films' etch rates it's 27 kJ/mol (30%) off for Si, Ge and their compounds, and 44 (54%) too low for metals' oxides. It orders only 24 of 35 clear pairs of films rightly, and wrongly makes nitride faster than silica in dilute HF, and Ge slower than Si in H₂O₂.", {"for": ["OH⁻", "H₃O⁺ (hydrolysis)"], "about": "The continuum alone hydrates a small ion too weakly, so with few waters the separate reactants lie too high, by tens of kJ/mol where there are none, and the levels above them are too low. The barrier can still be much higher, with so little water to carry a proton or hydrate the group that leaves."}, {"for": ["OH⁻", "H₃O⁺ (hydrolysis)"], "about": "Water's own path also runs in such a bath, so a barrier above water's doesn't mean that this etchant slows the step."}], "members": [{"member": "water", "ωB97M-V": 98.9, "PBE0-D3(BJ)": 97.3, "r²SCAN-D4": 88.9, "LC-ωPBE-D3(BJ)": 101.9, "CCSD(T)": 113.9, "ωB97M-V in C-PCM": 104.0}, {"member": "OH⁻", "ωB97M-V": 28.3, "PBE0-D3(BJ)": 33.1, "r²SCAN-D4": 28.0, "LC-ωPBE-D3(BJ)": 31.8, "CCSD(T)": 33.0, "ωB97M-V in C-PCM": 31.8}, {"member": "H₃O⁺ (hydrolysis)", "ωB97M-V": 102.8, "PBE0-D3(BJ)": 106.7, "r²SCAN-D4": 114.4, "LC-ωPBE-D3(BJ)": 103.6, "CCSD(T)": 104.9, "ωB97M-V in C-PCM": 101.6}], "agreement": {"margin": 4.0, "all methods": {"on_each_member's_sign": {"agree": 3, "disagree": 0}, "on_each_pair's_order": {"agree": 2, "disagree": 1}}, "PBE0-D3(BJ) against ωB97M-V": {"on_each_member's_sign": {"agree": 3, "disagree": 0}, "on_each_pair's_order": {"agree": 2, "disagree": 0, "too_close_to_tell": 1}, "mean_difference": 2.37, "mean_absolute_difference_as_percent_of_the_mean_size": 4.5, "mean_absolute_difference_in_changes_between_members_as_percent_of_their_mean_size": 8.6}, "r²SCAN-D4 against ωB97M-V": {"on_each_member's_sign": {"agree": 3, "disagree": 0}, "on_each_pair's_order": {"agree": 2, "disagree": 0, "too_close_to_tell": 1}, "mean_difference": 0.433, "mean_absolute_difference_as_percent_of_the_mean_size": 9.5, "mean_absolute_difference_in_changes_between_members_as_percent_of_their_mean_size": 29.0}, "LC-ωPBE-D3(BJ) against ωB97M-V": {"on_each_member's_sign": {"agree": 3, "disagree": 0}, "on_each_pair's_order": {"agree": 2, "disagree": 0, "too_close_to_tell": 1}, "mean_difference": 2.43, "mean_absolute_difference_as_percent_of_the_mean_size": 3.2, "mean_absolute_difference_in_changes_between_members_as_percent_of_their_mean_size": 3.6}, "CCSD(T) against ωB97M-V": {"on_each_member's_sign": {"agree": 3, "disagree": 0}, "on_each_pair's_order": {"agree": 2, "disagree": 0, "too_close_to_tell": 1}, "mean_difference": 7.27, "mean_absolute_difference_as_percent_of_the_mean_size": 9.5, "mean_absolute_difference_in_changes_between_members_as_percent_of_their_mean_size": 17.3}, "ωB97M-V in C-PCM against ωB97M-V": {"on_each_member's_sign": {"agree": 3, "disagree": 0}, "on_each_pair's_order": {"agree": 2, "disagree": 0, "too_close_to_tell": 1}, "mean_difference": 2.47, "mean_absolute_difference_as_percent_of_the_mean_size": 4.3, "mean_absolute_difference_in_changes_between_members_as_percent_of_their_mean_size": 8.5}}}]}